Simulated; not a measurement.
{"series": "Mo clusters on TiN(111), with a full layer of O in the places of the next N", "what_changes": "the number of atoms", "about": "These values are gathered from the members' own records, and the series may have further members that aren't given here. A pair of members is compared in the methods that have both. The methods disagree on it if two put it in opposite orders, each by more than any stated margin, and it's otherwise too close to tell if one is within that margin. Signs are counted likewise. A percentage is null where the mean size is within the margin. Agreement between methods doesn't show that they're right.", "quantities": [{"quantity": "heaped less flat, for the whole cluster (positive if flat is lower), in eV", "methods_and_checks": ["Slab DFT in our DFT code, on the lowest flat and heaped clusters that a search with learned potentials and DFT found. Each semilocal method relaxed those, and any hybrid's or VASP's values are single points. A positive binding is a gain. One that breaks or much stretches a bond of the slab counts as reacted, and is used only where no other was found, or where most clusters react. A cluster is heaped if an atom sits on top of others, or stands over 1.2 Å above one and clearly further from the slab, so an upright one counts. Any other is called flat, and can be tilted, puckered or even three-dimensional. Either may be a saddle. This method missed our own marks against measurements. In r²SCAN+rVV10, dimers' binding on metals had a median error of 47% (0.09 eV; always guessing the measured median gives 34%), too strong in 6 of 14, with the right sign in 10 of 11 changes over 0.1 eV. Lone atoms' binding, nearly all on metals, had a median error of 26% (0.53 eV; always guessing the measured median gives 15%), too strong in 21 of 26, with the right sign in 48 of 62 changes over 0.1 eV. Whether the flat cluster of six is the lower gave the observed wetting in 50 of 59 pairs, and wrongly said 'wets' in 9 and 'does not wet' in 0, while guessing that metals alone are wetted gets 50. No nitride, silica or passivated face was among these. The search can miss a form's lowest cluster, and the slab, its mesh or a sheet's cell can be too small. A search of twice the effort from another seed, on 25 random pairs whose surface mostly stays intact, ended over 0.1 eV lower for 8 of 129 structures and as much higher for 1 (by at most 1.2 eV, or 11% of that one's binding against free atoms). It found 6 forms that the first hadn't, and missed 3. With a denser mesh (and a metal one layer thicker) or a wider sheet, the binding per atom of 12 clusters of four against free atoms moved by at most 0.09 eV (2%). Heaped less flat moved by at most 0.11 eV (10% of its mean size), but for one case whose new search missed the lowest heap, by 2.0 eV."], "members": [{"member": "2 atoms", "r²SCAN+rVV10": 0.64, "RPBE": 0.3, "PBEsol": 0.61}, {"member": "3 atoms", "r²SCAN+rVV10": 0.15, "RPBE": 0.07, "PBEsol": -0.01}, {"member": "4 atoms", "r²SCAN+rVV10": 0.56, "RPBE": 0.32, "PBEsol": -0.28}, {"member": "5 atoms", "note": "Its own record lists doubts.", "r²SCAN+rVV10": -0.7, "RPBE": -0.91, "PBEsol": -0.87}, {"member": "6 atoms", "note": "Its own record lists doubts.", "r²SCAN+rVV10": -0.12, "RPBE": -0.52, "PBEsol": -0.54}], "agreement": {"margin": 0.05, "all methods": {"on_each_member's_sign": {"agree": 3, "disagree": 1, "too_close_to_tell": 1}, "on_each_pair's_order": {"agree": 8, "disagree": 1, "too_close_to_tell": 1}}, "RPBE against r²SCAN+rVV10": {"on_each_member's_sign": {"agree": 5, "disagree": 0}, "on_each_pair's_order": {"agree": 9, "disagree": 0, "too_close_to_tell": 1}, "mean_difference": -0.254, "mean_absolute_difference_as_percent_of_the_mean_size": 58.5, "mean_absolute_difference_in_changes_between_members_as_percent_of_their_mean_size": 22.9}, "PBEsol against r²SCAN+rVV10": {"on_each_member's_sign": {"agree": 3, "disagree": 1, "too_close_to_tell": 1}, "on_each_pair's_order": {"agree": 9, "disagree": 1}, "mean_difference": -0.324, "mean_absolute_difference_as_percent_of_the_mean_size": 74.7, "mean_absolute_difference_in_changes_between_members_as_percent_of_their_mean_size": 56.0}}}, {"quantity": "binding of the last atom, against a lone adatom, in eV", "methods_and_checks": ["Slab DFT in our DFT code, on the lowest flat and heaped clusters that a search with learned potentials and DFT found. Each semilocal method relaxed those, and any hybrid's or VASP's values are single points. A positive binding is a gain. One that breaks or much stretches a bond of the slab counts as reacted, and is used only where no other was found, or where most clusters react. A cluster is heaped if an atom sits on top of others, or stands over 1.2 Å above one and clearly further from the slab, so an upright one counts. Any other is called flat, and can be tilted, puckered or even three-dimensional. Either may be a saddle. This method missed our own marks against measurements. In r²SCAN+rVV10, dimers' binding on metals had a median error of 47% (0.09 eV; always guessing the measured median gives 34%), too strong in 6 of 14, with the right sign in 10 of 11 changes over 0.1 eV. Lone atoms' binding, nearly all on metals, had a median error of 26% (0.53 eV; always guessing the measured median gives 15%), too strong in 21 of 26, with the right sign in 48 of 62 changes over 0.1 eV. Whether the flat cluster of six is the lower gave the observed wetting in 50 of 59 pairs, and wrongly said 'wets' in 9 and 'does not wet' in 0, while guessing that metals alone are wetted gets 50. No nitride, silica or passivated face was among these. The search can miss a form's lowest cluster, and the slab, its mesh or a sheet's cell can be too small. A search of twice the effort from another seed, on 25 random pairs whose surface mostly stays intact, ended over 0.1 eV lower for 8 of 129 structures and as much higher for 1 (by at most 1.2 eV, or 11% of that one's binding against free atoms). It found 6 forms that the first hadn't, and missed 3. With a denser mesh (and a metal one layer thicker) or a wider sheet, the binding per atom of 12 clusters of four against free atoms moved by at most 0.09 eV (2%). Heaped less flat moved by at most 0.11 eV (10% of its mean size), but for one case whose new search missed the lowest heap, by 2.0 eV."], "members": [{"member": "2 atoms", "r²SCAN+rVV10": 0.3, "RPBE": 0.26, "PBEsol": -0.43}, {"member": "3 atoms", "r²SCAN+rVV10": 0.9, "RPBE": 1.3, "PBEsol": 0.92}, {"member": "4 atoms", "r²SCAN+rVV10": 1.5, "RPBE": 1.2, "PBEsol": 1.4}, {"member": "5 atoms", "note": "Its own record lists doubts.", "r²SCAN+rVV10": 1.34, "RPBE": 1.49, "PBEsol": 0.95}, {"member": "6 atoms", "note": "Its own record lists doubts.", "r²SCAN+rVV10": 1.41, "RPBE": 1.47, "PBEsol": 1.48}], "agreement": {"margin": 0.05, "all methods": {"on_each_member's_sign": {"agree": 4, "disagree": 1}, "on_each_pair's_order": {"agree": 5, "disagree": 3, "too_close_to_tell": 2}}, "RPBE against r²SCAN+rVV10": {"on_each_member's_sign": {"agree": 5, "disagree": 0}, "on_each_pair's_order": {"agree": 6, "disagree": 3, "too_close_to_tell": 1}, "mean_difference": 0.054, "mean_absolute_difference_as_percent_of_the_mean_size": 17.4, "mean_absolute_difference_in_changes_between_members_as_percent_of_their_mean_size": 54.6}, "PBEsol against r²SCAN+rVV10": {"on_each_member's_sign": {"agree": 4, "disagree": 1}, "on_each_pair's_order": {"agree": 8, "disagree": 1, "too_close_to_tell": 1}, "mean_difference": -0.226, "mean_absolute_difference_as_percent_of_the_mean_size": 24.0, "mean_absolute_difference_in_changes_between_members_as_percent_of_their_mean_size": 69.1}}}, {"quantity": "energy per atom over the bulk metal, in eV", "methods_and_checks": ["Slab DFT in our DFT code, on the lowest flat and heaped clusters that a search with learned potentials and DFT found. Each semilocal method relaxed those, and any hybrid's or VASP's values are single points. A positive binding is a gain. One that breaks or much stretches a bond of the slab counts as reacted, and is used only where no other was found, or where most clusters react. A cluster is heaped if an atom sits on top of others, or stands over 1.2 Å above one and clearly further from the slab, so an upright one counts. Any other is called flat, and can be tilted, puckered or even three-dimensional. Either may be a saddle. This method missed our own marks against measurements. In r²SCAN+rVV10, dimers' binding on metals had a median error of 47% (0.09 eV; always guessing the measured median gives 34%), too strong in 6 of 14, with the right sign in 10 of 11 changes over 0.1 eV. Lone atoms' binding, nearly all on metals, had a median error of 26% (0.53 eV; always guessing the measured median gives 15%), too strong in 21 of 26, with the right sign in 48 of 62 changes over 0.1 eV. Whether the flat cluster of six is the lower gave the observed wetting in 50 of 59 pairs, and wrongly said 'wets' in 9 and 'does not wet' in 0, while guessing that metals alone are wetted gets 50. No nitride, silica or passivated face was among these. The search can miss a form's lowest cluster, and the slab, its mesh or a sheet's cell can be too small. A search of twice the effort from another seed, on 25 random pairs whose surface mostly stays intact, ended over 0.1 eV lower for 8 of 129 structures and as much higher for 1 (by at most 1.2 eV, or 11% of that one's binding against free atoms). It found 6 forms that the first hadn't, and missed 3. With a denser mesh (and a metal one layer thicker) or a wider sheet, the binding per atom of 12 clusters of four against free atoms moved by at most 0.09 eV (2%). Heaped less flat moved by at most 0.11 eV (10% of its mean size), but for one case whose new search missed the lowest heap, by 2.0 eV."], "members": [{"member": "2 atoms", "r²SCAN+rVV10": 3.19, "RPBE": 3.01, "PBEsol": 3.34}, {"member": "3 atoms", "r²SCAN+rVV10": 2.94, "RPBE": 2.62, "PBEsol": 2.97}, {"member": "4 atoms", "r²SCAN+rVV10": 2.66, "RPBE": 2.45, "PBEsol": 2.66}, {"member": "5 atoms", "note": "Its own record lists doubts.", "r²SCAN+rVV10": 2.53, "RPBE": 2.29, "PBEsol": 2.56}, {"member": "6 atoms", "note": "Its own record lists doubts.", "r²SCAN+rVV10": 2.43, "RPBE": 2.19, "PBEsol": 2.41}], "agreement": {"margin": 0.04, "all methods": {"on_each_member's_sign": {"agree": 5, "disagree": 0}, "on_each_pair's_order": {"agree": 10, "disagree": 0}}, "RPBE against r²SCAN+rVV10": {"on_each_member's_sign": {"agree": 5, "disagree": 0}, "on_each_pair's_order": {"agree": 10, "disagree": 0}, "mean_difference": -0.238, "mean_absolute_difference_as_percent_of_the_mean_size": 8.7, "mean_absolute_difference_in_changes_between_members_as_percent_of_their_mean_size": 16.1}, "PBEsol against r²SCAN+rVV10": {"on_each_member's_sign": {"agree": 5, "disagree": 0}, "on_each_pair's_order": {"agree": 10, "disagree": 0}, "mean_difference": 0.038, "mean_absolute_difference_as_percent_of_the_mean_size": 1.7, "mean_absolute_difference_in_changes_between_members_as_percent_of_their_mean_size": 19.2}}}]}